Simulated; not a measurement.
{"series": "Reactions of MoI4 in the gas: abstraction at Mo–I", "what_changes": "the other molecule", "about": "These values are gathered from the members' own records, and the series may have further members that aren't given here. A pair of members is compared in the methods that have both. The methods disagree on it if two put it in opposite orders, each by more than any stated margin, and it's otherwise too close to tell if one is within that margin. Signs are counted likewise. A percentage is null where the mean size is within the margin. Agreement between methods doesn't show that they're right.", "quantities": [{"quantity": "the reaction's enthalpy at 298 K, in kJ/mol", "methods_and_checks": ["Single points in def2-TZVPD in PySCF, on ωB97X-D3(BJ) structures (or in a few cases ωB97X-V's) that the learned potential OrbMol-v2 proposed, with harmonic thermal terms. Each is one reaction of free molecules in the gas, which was listed by rule, and the pair may react faster in another way. Against measurements on small molecules, ωB97M-V missed three of our five marks. Its reaction enthalpies are off by 7 kJ/mol on average (8%) in 27 cases with no transition metal, which passed, and by 20 (24%) in 14 with one, which missed. Its 16 rates of abstraction are off threefold on average, which passed. Its 12 other rates are off twentyfold, and their changes between like cases by 106%, which missed. The worst are its only two of transition metals: Ti(NMe2)4 with NH3 is ten million times too slow, for no known reason, and Fe(CO)4 with H2, which changes spin, 20,000 times too fast. Its 20 activation energies are off by 7 kJ/mol (42%), which missed. In that order CCSD(T), which lacks that Ti case, is off by 6%, 16%, elevenfold, eightfold and 21%. Four more cases have no calculated rate. Nearly all the rates are of silanes and germanes, and none is of Mo, W, Ru, Rh or Ir, nor of an exchange between centres, a silylation, an addition to an oxo or a transfer of O."], "members": [{"member": "MoI4 + CH3 → MoI3 + CH3I (MoI4 as a triplet) (MoI3 as a quartet)", "ωB97M-V": -37.9, "PW6B95-D3(BJ)": -7.2, "PBE0-D3(BJ)": -10.5, "r²SCAN-D4": 15.1}, {"member": "MoI4 + H → MoI3 + HI (MoI4 as a triplet) (MoI3 as a quartet)", "note": "Its own record has doubts.", "ωB97M-V": -97.2, "PW6B95-D3(BJ)": -64.2, "PBE0-D3(BJ)": -65.2, "r²SCAN-D4": -58.6}, {"member": "MoI4 + SiCl3 → MoI3 + SiCl3I (MoI4 as a triplet) (MoI3 as a quartet)", "note": "Its own record has doubts.", "ωB97M-V": -108.1, "PW6B95-D3(BJ)": -67.7, "PBE0-D3(BJ)": -73.1, "r²SCAN-D4": -54.3}, {"member": "MoI4 + SiH3 → MoI3 + SiH3I (MoI4 as a triplet) (MoI3 as a quartet)", "note": "Its own record has doubts.", "ωB97M-V": -113.9, "PW6B95-D3(BJ)": -78.9, "PBE0-D3(BJ)": -81.5, "r²SCAN-D4": -63.8}], "agreement": {"margin": 4.0, "all methods": {"on_each_member's_sign": {"agree": 3, "disagree": 1}, "on_each_pair's_order": {"agree": 5, "disagree": 1}}, "PW6B95-D3(BJ) against ωB97M-V": {"on_each_member's_sign": {"agree": 4, "disagree": 0}, "on_each_pair's_order": {"agree": 5, "disagree": 0, "too_close_to_tell": 1}, "mean_difference": 34.8, "mean_absolute_difference_as_percent_of_the_mean_size": 39.0, "mean_absolute_difference_in_changes_between_members_as_percent_of_their_mean_size": 13.0}, "PBE0-D3(BJ) against ωB97M-V": {"on_each_member's_sign": {"agree": 4, "disagree": 0}, "on_each_pair's_order": {"agree": 6, "disagree": 0}, "mean_difference": 31.7, "mean_absolute_difference_as_percent_of_the_mean_size": 35.5, "mean_absolute_difference_in_changes_between_members_as_percent_of_their_mean_size": 9.7}, "r²SCAN-D4 against ωB97M-V": {"on_each_member's_sign": {"agree": 3, "disagree": 1}, "on_each_pair's_order": {"agree": 5, "disagree": 1}, "mean_difference": 48.9, "mean_absolute_difference_as_percent_of_the_mean_size": 54.7, "mean_absolute_difference_in_changes_between_members_as_percent_of_their_mean_size": 20.3}}}, {"quantity": "the enthalpy of the fastest path's highest saddle over the free reactants at 298 K, in kJ/mol", "methods_and_checks": ["Single points in def2-TZVPD in PySCF, on ωB97X-D3(BJ) structures (or in a few cases ωB97X-V's) that the learned potential OrbMol-v2 proposed, with harmonic thermal terms. Each is one reaction of free molecules in the gas, which was listed by rule, and the pair may react faster in another way. Against measurements on small molecules, ωB97M-V missed three of our five marks. Its reaction enthalpies are off by 7 kJ/mol on average (8%) in 27 cases with no transition metal, which passed, and by 20 (24%) in 14 with one, which missed. Its 16 rates of abstraction are off threefold on average, which passed. Its 12 other rates are off twentyfold, and their changes between like cases by 106%, which missed. The worst are its only two of transition metals: Ti(NMe2)4 with NH3 is ten million times too slow, for no known reason, and Fe(CO)4 with H2, which changes spin, 20,000 times too fast. Its 20 activation energies are off by 7 kJ/mol (42%), which missed. In that order CCSD(T), which lacks that Ti case, is off by 6%, 16%, elevenfold, eightfold and 21%. Four more cases have no calculated rate. Nearly all the rates are of silanes and germanes, and none is of Mo, W, Ru, Rh or Ir, nor of an exchange between centres, a silylation, an addition to an oxo or a transfer of O."], "members": [{"member": "MoI4 + H → MoI3 + HI (MoI4 as a triplet) (MoI3 as a quartet)", "note": "Its own record has doubts.", "ωB97M-V": -68.2, "PW6B95-D3(BJ)": -61.2, "PBE0-D3(BJ)": -61.1, "r²SCAN-D4": -58.5}, {"member": "MoI4 + SiCl3 → MoI3 + SiCl3I (MoI4 as a triplet) (MoI3 as a quartet)", "note": "Its own record has doubts.", "ωB97M-V": -42.3, "PW6B95-D3(BJ)": -35.7, "PBE0-D3(BJ)": -29.8, "r²SCAN-D4": 1.4}, {"member": "MoI4 + SiH3 → MoI3 + SiH3I (MoI4 as a triplet) (MoI3 as a quartet)", "note": "Its own record has doubts.", "ωB97M-V": -81.4, "PW6B95-D3(BJ)": -74.6, "PBE0-D3(BJ)": -69.7, "r²SCAN-D4": -42.7}], "agreement": {"margin": 4.0, "all methods": {"on_each_member's_sign": {"agree": 2, "disagree": 0, "too_close_to_tell": 1}, "on_each_pair's_order": {"agree": 2, "disagree": 1}}, "PW6B95-D3(BJ) against ωB97M-V": {"on_each_member's_sign": {"agree": 3, "disagree": 0}, "on_each_pair's_order": {"agree": 3, "disagree": 0}, "mean_difference": 6.8, "mean_absolute_difference_as_percent_of_the_mean_size": 10.6, "mean_absolute_difference_in_changes_between_members_as_percent_of_their_mean_size": 1.0}, "PBE0-D3(BJ) against ωB97M-V": {"on_each_member's_sign": {"agree": 3, "disagree": 0}, "on_each_pair's_order": {"agree": 3, "disagree": 0}, "mean_difference": 10.4, "mean_absolute_difference_as_percent_of_the_mean_size": 16.3, "mean_absolute_difference_in_changes_between_members_as_percent_of_their_mean_size": 13.8}, "r²SCAN-D4 against ωB97M-V": {"on_each_member's_sign": {"agree": 2, "disagree": 0, "too_close_to_tell": 1}, "on_each_pair's_order": {"agree": 2, "disagree": 1}, "mean_difference": 30.7, "mean_absolute_difference_as_percent_of_the_mean_size": 48.0, "mean_absolute_difference_in_changes_between_members_as_percent_of_their_mean_size": 87.0}}}]}